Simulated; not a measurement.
{"material": "F-43m CdS(110) on P2₁/m ZrS₃(001)", "family": "junctions of semiconductors and insulators", "design": {"substrate": "ZrS3", "film": "CdS F-43m", "fit": 1}, "method": "One abrupt interface between two stoichiometric slabs in vacuum, at 0 K, with the film strained to the substrate. Indices are on the axes of each space group's standard setting. Each crystal was relaxed beforehand in r²SCAN+rVV10 in VASP. The learned potential PET-MAD ranked its faces and endings, and with D3 chose the arrangement, and but for magnetic metals and some other magnets set the film's thinning and inner displacements and each slab's far face, which DFT holds as they are. r²SCAN+rVV10 in our DFT code (PAW, 480 eV, dipole correction) relaxed up to 6 Å on each side of the interface, and the same atoms of each slab alone, for up to three pairs of endings. The values are those of the pair with the highest work of separation less the cost of its two cuts, which is the potential's less what the bare slabs gain in DFT. Band edges are those of the unstrained bulk crystals in HSE06, plus any spin–orbit shift from r²SCAN in VASP, lined up by the atoms' potentials in each slab's middle, and followed to the interface along any field there.", "check_against_measurements": {"summary": "The valence offsets were compared with published measurements on 103 pairs, whatever face was measured, and the conduction offsets on 40, many of them derived from measured gaps. They were 0.91 and 0.93 eV off (root mean square). Half of the valence offsets were within 0.38 eV, but 19 missed by over 1 eV, and the worst by 3.9 eV. Sorted afterwards, those with a face that is said to be made neutral by a partly filled plane, or with a warning of a field, did no better than predicting no change, and those with a gap of over 6 eV were about 1.2 eV off. The work and the dipole are unchecked. About a fifth of the library was added after this comparison: most of its magnets, ordered alloys and semimetals, every crystal of over 24 atoms, and those with Pr, Nd or a noble gas.", "properties": {"valence offset": {"bar": "missed, with a mean error in a change of 0.92 eV, against a bar of 0.35 and 1.76 for predicting no change", "least_change_taken_as_resolved": "0.95 eV"}, "conduction offset": {"bar": "missed, with a mean error in a change of 0.70 eV, against a bar of 0.35 and 1.42 for predicting no change", "least_change_taken_as_resolved": "0.95 eV"}}}, "known_limit": "Our DFT code often warns that a k-mesh, which is shifted off Γ, lacks the crystal's symmetry. For 107 bulk crystals with that warning, the HSE06 gaps were within 0.1 eV of VASP's. Its effect on the slabs is untested.", "warnings": ["Nothing tests how far the two crystals would react in time, or whether this interface could be grown. Other faces, endings or oxygen contents can give very different values."], "substrate": {"formula": "ZrS3", "space_group": "P2_1/m", "lattice_lengths_A": [5.143, 3.637, 9.022], "face": "(001)", "cells_in_the_ending": 1, "outer_planes_before_relaxing": "S₂, Zr at 1.6 Å, S at 2.5 Å", "on_the_relaxed_bare_face": "each element's outermost atom lies at a depth of 0.0 Å for S and 1.6 Å for Zr", "hse06_gap_eV": 1.97, "r2scan_rvv10_gap_without_spin_orbit_coupling_eV": 1.43, "spin_orbit_coupling_included": true, "bare_ionisation_energy_eV": 6.61, "bare_electron_affinity_eV": 4.64}, "film": {"formula": "CdS", "space_group": "F-43m", "lattice_lengths_A": [5.862, 5.862, 5.862], "face": "(110)", "cells_in_the_ending": 1, "outer_planes_before_relaxing": "CdS, CdS at 2.1 Å", "on_the_relaxed_bare_face": "each element's outermost atom lies at a depth of 0.0 Å for S and 0.6 Å for Cd", "note": "The lattice lengths are the unstrained crystal's, and the bare levels the strained film's.", "hse06_gap_eV": 2.11, "r2scan_rvv10_gap_without_spin_orbit_coupling_eV": 1.5, "spin_orbit_coupling_included": true, "bare_ionisation_energy_eV": 6.69, "bare_electron_affinity_eV": 4.58}, "fit": "3 cells of CdS(110) on 4 of ZrS₃(001), with [1-1-2] along [010], in 74.8 Å² and 162 atoms; the film is strained by +1.3% and +1.3% in the plane and −1.4% along its normal", "values": {"valence_offset_eV": 0.19, "conduction_offset_eV": 0.34, "work_of_separation_J_per_m2": 0.23, "shortest_distance_across_A": 3.29, "interface_dipole_eV": 0.27, "alignment": "staggered (type II), with the lower conduction edge in ZrS₃ and the higher valence edge in CdS"}, "standard_errors": {}, "definitions": {"valence_offset_eV": "The film's valence edge less the substrate's.", "conduction_offset_eV": "The film's conduction edge less the substrate's.", "work_of_separation_J_per_m2": "The energy to part the interface into two relaxed slabs, with the film still strained.", "shortest_distance_across_A": "The shortest distance between an atom of the substrate and one of the film.", "interface_dipole_eV": "How far joining raises the film's levels against the substrate's, from where a common vacuum level puts them."}, "search": ["the learned potential PET-MAD, with D3's dispersion, relaxed 32 placings, and has a work of separation of 0.23 J/m² for this one", "ZrS₃ ends, before relaxing and in one cell of its face, in S₂, Zr at 1.6 Å, S at 2.5 Å", "CdS ends, before relaxing and in one cell of its face, in CdS, CdS at 2.1 Å"], "other_endings": [], "bonding": "shortest distance across 3.29 Å (S–S, the film's atom first); contacts within 1.17 times their covalent radii and 0.7 Å of both atoms' shortest: none", "structure": {"cell_A": [[7.273, 0.0, 0.0], [0.0, 10.286, 0.0], [0.0, 0.0, 60.48]], "symbols": "S S Zr S S Zr S S S S Zr S S Zr S S S S Zr S S Zr S S S S Zr S S Zr S S S S Zr S S Zr S S S S Zr S S Zr S S S S Zr S S Zr S S S S Zr S S Zr S S S S Zr S S Zr S S S S Zr S S Zr S S S S Zr S S Zr S S S S Zr S S Zr S S Cd S Cd S Cd S Cd S Cd S Cd S Cd S Cd S Cd S Cd S Cd S Cd S Cd S Cd S Cd S Cd S Cd S Cd S Cd S Cd S Cd S Cd S Cd S Cd S Cd S Cd S Cd S Cd S Cd S Cd S Cd S Cd S Cd S", "substrate_atoms": 96, "positions_from_the_learned_potential_A": [[0.91, 5.06, 6.51], [0.9, 1.98, 6.51], [2.73, 0.95, 8.08], [2.73, 3.52, 9.0], [0.91, 0.94, 9.95], [0.91, 3.52, 10.86], [2.73, 2.47, 12.42], [2.73, 4.54, 12.44], [0.91, 1.09, 15.46], [0.91, 3.15, 15.48], [2.73, 2.11, 17.04], [2.73, 4.68, 17.94], [0.91, 2.11, 18.91], [0.91, 4.68, 19.8], [2.73, 3.64, 21.36], [2.73, 0.56, 21.38], [0.91, 2.25, 24.4], [0.91, 4.31, 24.42], [2.73, 3.27, 25.98], [2.73, 0.7, 26.9], [0.91, 3.27, 27.85], [0.9, 0.7, 28.76], [2.74, 4.87, 30.39], [2.72, 1.77, 30.3], [0.91, 10.2, 6.51], [0.9, 7.12, 6.51], [2.73, 6.09, 8.08], [2.73, 8.66, 9.0], [0.91, 6.08, 9.95], [0.91, 8.66, 10.86], [2.73, 7.62, 12.42], [2.73, 9.68, 12.44], [0.91, 6.23, 15.46], [0.91, 8.29, 15.48], [2.73, 7.25, 17.04], [2.73, 9.82, 17.94], [0.91, 7.25, 18.91], [0.91, 9.82, 19.8], [2.73, 8.78, 21.36], [2.73, 5.7, 21.38], [0.91, 7.39, 24.4], [0.91, 9.46, 24.42], [2.73, 8.42, 25.98], [2.73, 5.84, 26.88], [0.91, 8.41, 27.85], [0.92, 5.84, 28.75], [2.71, 9.99, 30.37], [2.75, 6.93, 30.23], [4.55, 5.06, 6.51], [4.54, 1.98, 6.51], [6.36, 0.95, 8.08], [6.36, 3.52, 9.0], [4.54, 0.94, 9.95], [4.55, 3.52, 10.86], [6.36, 2.47, 12.42], [6.36, 4.54, 12.44], [4.55, 1.09, 15.46], [4.55, 3.15, 15.48], [6.36, 2.11, 17.04], [6.36, 4.68, 17.94], [4.55, 2.11, 18.91], [4.55, 4.68, 19.8], [6.36, 3.64, 21.36], [6.36, 0.56, 21.38], [4.55, 2.25, 24.4], [4.55, 4.31, 24.42], [6.36, 3.27, 25.98], [6.36, 0.71, 26.9], [4.55, 3.27, 27.85], [4.55, 0.7, 28.78], [6.35, 4.75, 30.21], [6.37, 1.7, 30.37], [4.55, 10.2, 6.51], [4.54, 7.12, 6.51], [6.36, 6.09, 8.08], [6.36, 8.66, 9.0], [4.54, 6.08, 9.95], [4.55, 8.66, 10.86], [6.36, 7.62, 12.42], [6.36, 9.68, 12.44], [4.55, 6.23, 15.46], [4.55, 8.29, 15.48], [6.36, 7.25, 17.04], [6.36, 9.82, 17.94], [4.55, 7.25, 18.91], [4.55, 9.82, 19.8], [6.36, 8.78, 21.36], [6.36, 5.7, 21.38], [4.55, 7.39, 24.4], [4.55, 9.46, 24.42], [6.36, 8.42, 25.98], [6.37, 5.86, 26.88], [4.55, 8.42, 27.85], [4.55, 5.85, 28.74], [6.37, 9.92, 30.31], [6.38, 6.81, 30.43], [2.38, 9.93, 53.34], [4.51, 0.71, 53.97], [5.68, 10.17, 51.92], [5.64, 7.62, 51.77], [2.05, 10.17, 49.72], [4.44, 0.76, 49.8], [5.65, 10.19, 47.74], [5.62, 7.64, 47.73], [2.01, 10.19, 45.69], [4.41, 0.78, 45.69], [5.65, 10.19, 43.65], [5.62, 7.64, 43.65], [2.01, 10.19, 41.61], [4.41, 0.78, 41.61], [5.65, 10.19, 39.57], [5.62, 7.64, 39.56], [2.04, 10.18, 37.56], [4.44, 0.76, 37.5], [5.68, 10.17, 35.4], [5.61, 7.62, 35.5], [2.34, 9.98, 33.87], [4.51, 0.72, 33.35], [4.8, 3.07, 53.34], [6.93, 4.14, 53.97], [0.83, 3.31, 51.92], [0.8, 0.77, 51.77], [4.47, 3.31, 49.72], [6.87, 4.19, 49.8], [0.8, 3.33, 47.74], [0.77, 0.78, 47.73], [4.44, 3.33, 45.69], [6.83, 4.21, 45.69], [0.8, 3.33, 43.65], [0.77, 0.78, 43.65], [4.44, 3.33, 41.61], [6.83, 4.21, 41.61], [0.8, 3.33, 39.57], [0.77, 0.78, 39.56], [4.47, 3.31, 37.57], [6.86, 4.2, 37.52], [0.84, 3.33, 35.44], [0.79, 0.78, 35.52], [4.78, 3.1, 33.89], [6.96, 4.12, 33.38], [7.23, 6.5, 53.34], [2.08, 7.57, 53.97], [3.26, 6.74, 51.92], [3.22, 4.19, 51.77], [6.9, 6.74, 49.72], [2.02, 7.62, 49.8], [3.23, 6.76, 47.74], [3.2, 4.21, 47.73], [6.86, 6.76, 45.69], [1.98, 7.64, 45.69], [3.23, 6.76, 43.65], [3.2, 4.21, 43.65], [6.86, 6.76, 41.61], [1.98, 7.64, 41.61], [3.23, 6.76, 39.57], [3.2, 4.21, 39.56], [6.87, 6.75, 37.54], [2.0, 7.63, 37.53], [3.21, 6.75, 35.43], [3.23, 4.2, 35.52], [7.11, 6.55, 33.81], [2.03, 7.59, 33.4]], "relaxed_positions_A": [[0.91, 5.06, 6.51], [0.9, 1.98, 6.51], [2.73, 0.95, 8.08], [2.73, 3.52, 9.0], [0.91, 0.94, 9.95], [0.91, 3.52, 10.86], [2.73, 2.47, 12.42], [2.73, 4.54, 12.44], [0.91, 1.09, 15.46], [0.91, 3.15, 15.48], [2.73, 2.11, 17.04], [2.73, 4.68, 17.94], [0.91, 2.11, 18.91], [0.91, 4.68, 19.8], [2.73, 3.64, 21.36], [2.73, 0.56, 21.38], [0.91, 2.25, 24.4], [0.91, 4.31, 24.42], [2.73, 3.27, 25.98], [2.73, 0.7, 26.89], [0.91, 3.27, 27.85], [0.9, 0.7, 28.76], [2.73, 4.89, 30.41], [2.73, 1.78, 30.3], [0.91, 10.2, 6.51], [0.9, 7.12, 6.51], [2.73, 6.09, 8.08], [2.73, 8.66, 9.0], [0.91, 6.08, 9.95], [0.91, 8.66, 10.86], [2.73, 7.62, 12.42], [2.73, 9.68, 12.44], [0.91, 6.23, 15.46], [0.91, 8.29, 15.48], [2.73, 7.25, 17.04], [2.73, 9.82, 17.94], [0.91, 7.25, 18.91], [0.91, 9.82, 19.8], [2.73, 8.78, 21.36], [2.73, 5.7, 21.38], [0.91, 7.39, 24.4], [0.91, 9.46, 24.42], [2.73, 8.42, 25.98], [2.73, 5.84, 26.87], [0.9, 8.42, 27.86], [0.92, 5.85, 28.75], [2.71, 9.99, 30.38], [2.75, 6.95, 30.21], [4.55, 5.06, 6.51], [4.54, 1.98, 6.51], [6.36, 0.95, 8.08], [6.36, 3.52, 9.0], [4.54, 0.94, 9.95], [4.55, 3.52, 10.86], [6.36, 2.47, 12.42], [6.36, 4.54, 12.44], [4.55, 1.09, 15.46], [4.55, 3.15, 15.48], [6.36, 2.11, 17.04], [6.36, 4.68, 17.94], [4.55, 2.11, 18.91], [4.55, 4.68, 19.8], [6.36, 3.64, 21.36], [6.36, 0.56, 21.38], [4.55, 2.25, 24.4], [4.55, 4.31, 24.42], [6.36, 3.27, 25.98], [6.36, 0.71, 26.89], [4.54, 3.27, 27.85], [4.55, 0.7, 28.77], [6.35, 4.74, 30.19], [6.37, 1.7, 30.37], [4.55, 10.2, 6.51], [4.54, 7.12, 6.51], [6.36, 6.09, 8.08], [6.36, 8.66, 9.0], [4.54, 6.08, 9.95], [4.55, 8.66, 10.86], [6.36, 7.62, 12.42], [6.36, 9.68, 12.44], [4.55, 6.23, 15.46], [4.55, 8.29, 15.48], [6.36, 7.25, 17.04], [6.36, 9.82, 17.94], [4.55, 7.25, 18.91], [4.55, 9.82, 19.8], [6.36, 8.78, 21.36], [6.36, 5.7, 21.38], [4.55, 7.39, 24.4], [4.55, 9.46, 24.42], [6.36, 8.42, 25.98], [6.37, 5.86, 26.88], [4.55, 8.42, 27.86], [4.54, 5.85, 28.74], [6.36, 9.91, 30.3], [6.38, 6.79, 30.45], [2.39, 9.93, 53.35], [4.52, 0.71, 53.98], [5.69, 10.17, 51.93], [5.65, 7.62, 51.77], [2.06, 10.16, 49.73], [4.45, 0.76, 49.81], [5.66, 10.19, 47.75], [5.63, 7.64, 47.74], [2.02, 10.19, 45.7], [4.42, 0.78, 45.7], [5.66, 10.19, 43.66], [5.63, 7.64, 43.66], [2.02, 10.19, 41.62], [4.42, 0.78, 41.62], [5.66, 10.19, 39.57], [5.63, 7.64, 39.57], [2.04, 10.18, 37.57], [4.44, 0.76, 37.51], [5.68, 10.17, 35.42], [5.62, 7.62, 35.5], [2.34, 9.97, 33.87], [4.51, 0.72, 33.36], [4.81, 3.07, 53.35], [6.94, 4.14, 53.98], [0.84, 3.31, 51.93], [0.8, 0.76, 51.77], [4.48, 3.31, 49.73], [6.87, 4.18, 49.81], [0.81, 3.33, 47.75], [0.78, 0.78, 47.74], [4.44, 3.33, 45.7], [6.84, 4.21, 45.7], [0.81, 3.33, 43.66], [0.78, 0.78, 43.66], [4.44, 3.33, 41.62], [6.84, 4.21, 41.62], [0.81, 3.33, 39.57], [0.78, 0.78, 39.57], [4.47, 3.31, 37.57], [6.86, 4.2, 37.52], [0.84, 3.33, 35.45], [0.79, 0.77, 35.51], [4.77, 3.1, 33.89], [6.96, 4.12, 33.37], [7.24, 6.5, 53.35], [2.09, 7.56, 53.98], [3.27, 6.74, 51.93], [3.23, 4.19, 51.77], [6.91, 6.73, 49.73], [2.03, 7.61, 49.81], [3.23, 6.76, 47.75], [3.2, 4.21, 47.74], [6.87, 6.76, 45.7], [1.99, 7.64, 45.7], [3.23, 6.76, 43.66], [3.2, 4.21, 43.66], [6.87, 6.76, 41.62], [1.99, 7.64, 41.62], [3.23, 6.76, 39.57], [3.2, 4.21, 39.57], [6.87, 6.75, 37.55], [2.0, 7.62, 37.53], [3.22, 6.75, 35.44], [3.23, 4.2, 35.52], [7.11, 6.54, 33.81], [2.04, 7.58, 33.39]], "largest_force_eV_per_A": 0.024}, "run_times": ["structure search with the learned potential PET-MAD and D3 (162 atoms): 223 s on 16 vCPUs (AMD EPYC).", "r²SCAN+rVV10 potentials and edges of a bulk crystal in our DFT code, 2 runs (2 to 8 atoms): 8 to 13 s each on 16 vCPUs (AMD EPYC, Intel Xeon).", "HSE06 band edges of a bulk crystal in our DFT code, 2 runs (2 to 8 atoms): 7 to 9 s each on 16 vCPUs (AMD EPYC, Intel Xeon).", "r²SCAN+rVV10 relaxation of a slab in our DFT code, 3 runs (66 to 162 atoms): 36 to 184 s each on 16 vCPUs (AMD EPYC, Intel Xeon).", "r²SCAN+rVV10 single point of a slab in our DFT code, 3 runs (66 to 162 atoms): 26 to 189 s each on 16 vCPUs (AMD EPYC, Intel Xeon)."]}